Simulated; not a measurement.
{"formula": "AlHf4S8", "space_group": "F-43m", "property": "orbital make-up of the electronic states", "method": {"name": "r²SCAN, with Löwdin's projections of the states", "program": "our DFT code", "known_error": "In our tests on 61 crystals, our DFT code and VASP agreed within 0.05 eV on a centre and 1 point on a share nine times in ten, but another choice of orbitals often changes a share by 10 to 60% of itself, and typically moves a centre by 0.1 eV, or by 0.3 for an early metal's d and 0.7 for a metal's p."}, "notes": ["Our DFT code projects the states on free atoms' orbitals, made orthogonal by Löwdin's method, and our own script averages over energy, so counts and shares are approximate.", "A shell's centre is the mean energy of the middle 80% of its filled states, over all its element's atoms, and its marks are the means around their 10% and 90% points. Its count includes its share of the bonds, so a formally empty shell has one too.", "Energies are from the Fermi level, and states are counted down to −17 eV. A shell may have gaps between its marks, so its centre is a mean and needn't be a level. Weight in a distant band can pull a mark far out, and the centre too.", "Densities of states are of both spins, and are converged to about 5%, except beside narrow peaks and in dips. Those at the Fermi level are averaged over about 0.1 eV, so beside a steep edge they take in its tail.", "The rest of the states lies in shells that aren't named, such as most elements' outer s, or in no orbital, as between the atoms. Most metals' empty p shells aren't projected on, so their neighbours' counts and shares take in part of that weight.", "These states are calculated without spin–orbit coupling, which would split Hf 5d."], "structure": {"cell": {"a": 10.278}, "sites": [["Al", "4a", 0, 0, 0], ["Hf", "16e", 0.3865, 0.3865, 0.3865], ["S", "16e", 0.1284, 0.1284, 0.1284], ["S", "16e", 0.6286, 0.6286, 0.6286]], "relaxed_in": "r²SCAN", "starting_structure": "a guess, made by putting other elements into a structure that a learned potential had relaxed, and scaling its cell"}, "values": {"filled_shells": {"Al 3p": {"electrons_per_atom": 1.5, "centre_eV": null, "lower_mark_eV": null, "upper_mark_eV": -4.5}, "Hf 5d": {"electrons_per_atom": 2.8, "centre_eV": null, "lower_mark_eV": null, "upper_mark_eV": -0.4}, "S 3p": {"electrons_per_atom": 4.6, "centre_eV": -4.53, "lower_mark_eV": -6.5, "upper_mark_eV": -3.0}}, "states_at_the_fermi_level_per_eV_per_atom": 0.32, "mean_states_per_eV_per_atom_in_ranges_from_the_fermi_level": {"−1.5 to 0 eV": 0.15, "−0.3 to 0 eV": 0.37, "0 to 0.3 eV": 0.45, "0 to 1.5 eV": 0.46}, "shares_at_the_fermi_level_percent": {"Hf 5d": 79, "S 3p": 15, "the rest": 5}, "states_at_the_fermi_level_per_eV_per_atom_of_its_element": {"Al 3p": 0.018, "Hf 5d": 0.82, "S 3p": 0.077}}, "ground_state": {"method": "r²SCAN", "program": "our DFT code", "energy_above_hull_meV_per_atom": 34, "magnetic_order": "none"}, "notes_on_the_results": {"notes": ["Part of Al 3p lies far down, among the s bands, which pull its lower mark down to −14.8 eV, and can pull its centre too, which comes out at −8.99 eV, so neither is given as a value.", "Part of Hf 5d lies far down, among the s bands, which pull its lower mark down to −12.0 eV, and can pull its centre too, which comes out at −4.61 eV, so neither is given as a value.", "Within 1.5 eV of the Fermi level the density of states, per eV and atom and averaged over about 0.1 eV, is highest (0.63) at +1.10 eV. Unaveraged, it is under 0.002, as in a gap or a very light band, from about −2.33 to −1.43 eV."]}, "run_times": {"this_property": ["Our DFT code, r²SCAN single point with density of states (13 atoms, 6×6×6 k-mesh, 11×11×11 k-mesh for the density of states): 20 s on 16 vCPUs (AMD EPYC)."]}}